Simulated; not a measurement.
{"property": "energy of slip along a plane", "host": "CdS", "host_structure": "wurtzite", "slip": "slip by 1/3[-1 -1 2 3] on (1 1 -2 2)", "series": ["The slip by 1/3[-1 -1 2 3] on (1 1 -2 2) in wurtzite crystals", "Slip in wurtzite CdS"], "definition": "It's the generalised stacking-fault energy: the excess over the perfect crystal, for each unit of area, as the crystal above a plane slips on that below. Its highest value is the unstable fault energy, and isn't a dislocation's Peierls barrier. On the straight path the atoms and the cell relax only along the normal. On the free path they also relax sideways, at right angles to the vector. No atom relaxes along the vector, and the plane keeps its smallest cell, so a lower route may exist. Where the plane has unlike gaps between its layers of atoms, the curve is for one of them, which the structure shows.", "method": "r²SCAN, with plane waves and PAW, in a leaning periodic cell of 48 atoms with no vacuum, and one slip plane in its 21 Å. The learned potential PET-MAD mapped 187 shifts, up to 2.8 Å to either side of the straight path. Its lowest route gave the free path's starts. The plane waves faded out smoothly about a cutoff of 390 eV, with Gaussian smearing of 0.05 eV, and energies are taken to zero width. It was relaxed on 4×4×1 k-points, and its energy is on 7×6×1. The DFT code's search for lower electronic states ran on each final structure, and included magnetic ones. HSE06, PBEsol and LDA repeated the highest points as single points on r²SCAN's structures, at 300, 300 and 300 eV. The structures were scaled by 0.991 for PBEsol and 0.979 for LDA, which brings the pure host to that functional's own volume. HSE06 took the coarser mesh, and its energies add r²SCAN's change from that to the finer one. There is no spin–orbit coupling, and no vibration or temperature. Neighbours are listed out to 3.10 Å, or to 1.22 times the nearest one's distance if that is more.", "known_errors": "The energy of slip hasn't been checked against measurements. Cells half as long again moved six curves' tops by 0.3% on average. A search on a wider grid, with about four times the points, found no lower unbroken path for any of 20 curves drawn at random.", "geometry_r2SCAN": {"vector_in_the_printed_cells_ang": [0.0, 7.944, 0.0], "its_length_ang": 7.944, "gap_between_the_atomic_planes_ang": 1.337}, "straight_path": {"highest_energy_mJ_per_m2": {"r2SCAN": 957, "HSE06": 923, "PBEsol": 959, "LDA": 1067}, "agreement": "The methods agree on the sign. They span 144, or 15% of their mean size.", "its_share_of_the_vector": 0.75, "steepest_slope_r2SCAN_GPa": 8.33, "curve_r2SCAN": {"share_of_the_vector": [0.062, 0.125, 0.188, 0.25, 0.312, 0.375, 0.438, 0.5, 0.562, 0.625, 0.688, 0.75, 0.812, 0.875, 0.938], "energy_mJ_per_m2": [223, 475, 638, 711, 656, 490, 330, 462, 682, 828, 925, 957, 886, 659, 279], "restoring_stress_GPa": [5.99, 4.09, 2.49, 0.28, -2.44, -3.91, -1.19, 4.96, 3.62, 2.43, 1.42, -0.26, -2.78, -6.4, -8.33], "expansion_along_the_normal_ang": [0.15, 0.32, 0.41, 0.44, 0.38, 0.27, 0.16, 0.26, 0.46, 0.6, 0.68, 0.7, 0.61, 0.38, 0.15], "gap_on_the_mesh_eV": [1.94, 1.64, 1.48, 1.45, 1.51, 1.73, 2.03, 1.96, 1.65, 1.44, 1.36, 1.38, 1.43, 1.57, 1.93], "shortest_distance_across_the_plane_ang": ["Cd–S 2.38", "Cd–S 2.37", "Cd–S 2.36", "Cd–S 2.37", "Cd–S 2.38", "Cd–S 2.40", "Cd–S 2.52", "Cd–S 2.45", "Cd–S 2.40", "Cd–S 2.38", "Cd–S 2.37", "Cd–S 2.38", "Cd–S 2.37", "Cd–S 2.36", "Cd–S 2.37"]}, "at_the_highest_point_r2SCAN": {"on_the_coarser_mesh_mJ_per_m2": 957, "nearest_inequivalent_atoms": [{"element": "Cd", "height_ang": -2.64, "neighbours_ang": "1 S at 2.547, 1 S at 2.553, 1 S at 2.580, 1 S at 2.603", "bader_charge_e": 0.93}, {"element": "S", "height_ang": -1.3, "neighbours_ang": "1 Cd at 2.509, 1 Cd at 2.547, 1 Cd at 2.553", "bader_charge_e": -0.98}, {"element": "Cd", "height_ang": -1.18, "neighbours_ang": "1 S at 2.376, 1 S at 2.422, 1 S at 2.509", "bader_charge_e": 0.88}, {"element": "S", "height_ang": 1.18, "neighbours_ang": "1 Cd at 2.376, 1 Cd at 2.460, 1 Cd at 2.521", "bader_charge_e": -0.93}, {"element": "Cd", "height_ang": 1.46, "neighbours_ang": "1 S at 2.521, 1 S at 2.528, 1 S at 2.534", "bader_charge_e": 0.98}, {"element": "S", "height_ang": 2.76, "neighbours_ang": "1 Cd at 2.528, 1 Cd at 2.534, 2 Cd at 2.564", "bader_charge_e": -0.92}], "cell_ang": [[7.212, 0.0, 0.0], [0.0, 7.944, 0.0], [0.0, 0.806, 21.981]], "atoms_ang": ["S 4.808 2.172 0.782", "S 6.010 6.144 0.782", "Cd 1.202 6.853 1.229", "Cd 2.404 2.881 1.229", "S 1.202 1.081 2.583", "S 2.404 5.053 2.583", "Cd 4.808 5.761 2.970", "Cd 6.010 1.789 2.970", "S 4.808 7.933 4.307", "S 6.010 3.961 4.307", "Cd 1.202 4.670 4.809", "Cd 2.404 0.698 4.809", "S 1.202 6.842 6.160", "S 2.404 2.870 6.160", "Cd 4.808 3.579 6.473", "Cd 6.010 7.551 6.473", "S 4.808 5.751 7.825", "S 6.010 1.779 7.825", "Cd 1.202 2.488 8.436", "Cd 2.404 6.460 8.436", "S 1.202 4.659 9.778", "S 2.404 0.687 9.778", "Cd 4.808 1.396 9.893", "Cd 6.010 5.368 9.893", "S 4.808 1.582 12.262", "S 6.010 5.554 12.262", "Cd 1.202 6.263 12.534", "Cd 2.404 2.291 12.534", "S 1.202 8.435 13.840", "S 2.404 4.463 13.840", "Cd 4.808 5.172 14.374", "Cd 6.010 1.200 14.374", "S 4.808 7.344 15.715", "S 6.010 3.372 15.715", "Cd 1.202 4.080 16.073", "Cd 2.404 8.052 16.073", "S 1.202 6.252 17.428", "S 2.404 2.280 17.428", "Cd 4.808 2.989 17.900", "Cd 6.010 6.961 17.900", "S 4.808 5.161 19.235", "S 6.010 1.189 19.235", "Cd 1.202 1.898 19.642", "Cd 2.404 5.870 19.642", "S 1.202 4.070 20.997", "S 2.404 8.042 20.997", "Cd 4.808 0.806 21.427", "Cd 6.010 4.778 21.427"]}}, "free_path": {"highest_energy_mJ_per_m2": {"r2SCAN": 892, "HSE06": 857, "PBEsol": 890, "LDA": 997}, "agreement": "The methods agree on the sign. They span 140, or 15% of their mean size.", "its_share_of_the_vector": 0.73, "curve_r2SCAN": {"share_of_the_vector": [0.062, 0.125, 0.188, 0.25, 0.312, 0.375, 0.438, 0.5, 0.562, 0.625, 0.688, 0.73, 0.75, 0.812, 0.875, 0.938], "energy_mJ_per_m2": [198, 438, 596, 675, 636, 482, 306, 381, 637, 784, 869, 892, 889, 822, 618, 266], "restoring_stress_GPa": [5.59, 3.92, 2.48, 0.53, -2.11, -3.76, -2.37, 5.42, 3.93, 2.25, 1.17, 0.12, -0.42, -2.45, -5.82, -8.01], "expansion_along_the_normal_ang": [0.1, 0.25, 0.33, 0.36, 0.33, 0.25, 0.2, 0.29, 0.48, 0.59, 0.66, 0.69, 0.7, 0.6, 0.36, 0.15], "move_to_the_side_ang": [0.0, 0.0, 0.0, 0.0, 0.0, 0.0, 0.0, 0.0, 0.0, 0.0, 0.0, 0.0, 0.0, 0.01, 0.0, 0.0], "gap_on_the_mesh_eV": [1.99, 1.73, 1.55, 1.5, 1.53, 1.73, 2.0, 2.0, 1.61, 1.35, 1.25, 1.29, 1.32, 1.4, 1.51, 1.94], "shortest_distance_across_the_plane_ang": ["Cd–S 2.42", "Cd–S 2.40", "Cd–S 2.39", "Cd–S 2.40", "Cd–S 2.40", "Cd–S 2.41", "Cd–S 2.48", "Cd–S 2.43", "Cd–S 2.39", "Cd–S 2.39", "Cd–S 2.40", "Cd–S 2.41", "Cd–S 2.41", "Cd–S 2.41", "Cd–S 2.37", "Cd–S 2.37"]}, "at_the_highest_point_r2SCAN": {"on_the_coarser_mesh_mJ_per_m2": 892, "nearest_inequivalent_atoms": [{"element": "Cd", "height_ang": -2.54, "neighbours_ang": "1 S at 2.481, 1 S at 2.577, 1 S at 2.589, 1 S at 2.599", "bader_charge_e": 0.93}, {"element": "Cd", "height_ang": -2.54, "neighbours_ang": "1 S at 2.481, 1 S at 2.577, 1 S at 2.589, 1 S at 2.598", "bader_charge_e": 0.93}, {"element": "Cd", "height_ang": -1.19, "neighbours_ang": "1 S at 2.410, 1 S at 2.445, 1 S at 2.501", "bader_charge_e": 0.89}, {"element": "S", "height_ang": -1.14, "neighbours_ang": "1 Cd at 2.481, 1 Cd at 2.500, 1 Cd at 2.589", "bader_charge_e": -0.95}, {"element": "S", "height_ang": 1.19, "neighbours_ang": "1 Cd at 2.410, 1 Cd at 2.449, 1 Cd at 2.486", "bader_charge_e": -0.93}, {"element": "Cd", "height_ang": 1.65, "neighbours_ang": "1 S at 2.449, 1 S at 2.511, 1 S at 2.559", "bader_charge_e": 0.96}], "cell_ang": [[7.212, 0.0, 0.0], [0.0, 7.944, 0.0], [0.0, 0.648, 21.969]], "atoms_ang": ["S 4.805 2.172 0.799", "S 6.009 6.144 0.799", "Cd 1.200 6.853 1.243", "Cd 2.402 2.881 1.243", "S 1.212 1.081 2.597", "S 2.390 5.053 2.597", "Cd 4.797 5.761 2.989", "Cd 6.017 1.789 2.989", "S 4.800 7.933 4.330", "S 6.014 3.961 4.330", "Cd 1.203 4.670 4.816", "Cd 2.400 0.698 4.816", "S 1.239 6.842 6.177", "S 2.363 2.870 6.176", "Cd 4.770 3.579 6.489", "Cd 6.044 7.551 6.489", "S 4.796 5.751 7.844", "S 6.018 1.779 7.844", "Cd 1.229 2.488 8.458", "Cd 2.373 6.460 8.458", "S 1.395 4.659 9.858", "S 2.207 0.687 9.858", "Cd 4.605 1.396 9.802", "Cd 6.211 5.368 9.802", "S 4.944 1.423 12.188", "S 5.869 5.395 12.187", "Cd 0.955 6.104 12.649", "Cd 2.645 2.132 12.645", "S 1.293 8.276 13.863", "S 2.309 4.304 13.862", "Cd 4.699 5.013 14.347", "Cd 6.115 1.041 14.348", "S 4.854 7.185 15.684", "S 5.961 3.213 15.684", "Cd 1.147 3.921 16.102", "Cd 2.455 7.893 16.103", "S 1.223 6.093 17.440", "S 2.379 2.121 17.440", "Cd 4.786 2.830 17.889", "Cd 6.028 6.802 17.889", "S 4.814 5.002 19.230", "S 6.001 1.030 19.230", "Cd 1.193 1.739 19.653", "Cd 2.409 5.711 19.653", "S 1.208 3.911 21.003", "S 2.394 7.883 21.003", "Cd 4.799 0.648 21.427", "Cd 6.016 4.620 21.427"]}}, "perfect_crystal_r2SCAN": {"space_group": "P6_3mc (186)", "unstrained_cell_to_which_the_indices_refer": {"a_ang": 4.164, "b_ang": 4.164, "c_ang": 6.765, "alpha": 90.0, "beta": 90.0, "gamma": 120.0}, "bulk_modulus_at_fixed_shape_and_sites_GPa": 60, "unstrained_gap_eV": 1.64, "atoms": [{"element": "S", "neighbours_ang": "3 Cd at 2.544, 1 Cd at 2.550", "bader_charge_e": -0.95}, {"element": "Cd", "neighbours_ang": "3 S at 2.544, 1 S at 2.550", "bader_charge_e": 0.95}]}, "run_times": ["r²SCAN relaxation of the perfect crystal, in the DFT code (4 atoms): 13 s on 8 vCPUs (AMD EPYC).", "a search of paths of slip on the learned potential PET-MAD (28 atoms): 58 s on 16 vCPUs (AMD EPYC).", "r²SCAN single points of the perfect crystal, in the DFT code (48 atoms): 176 s on 8 vCPUs (AMD EPYC).", "r²SCAN relaxations and single points along a slip, in the DFT code, 31 runs (48 atoms): 154 to 851 s each on 16 vCPUs (AMD EPYC, AMD EPYC 9755, Intel Xeon, Intel Xeon 6975P-C, Intel Xeon Platinum 8488C).", "HSE06 single points on r²SCAN's structures, in the DFT code (48 atoms): 592 s on 16 vCPUs (Intel Xeon 6975P-C).", "PBEsol search for the perfect crystal's volume, in the DFT code (4 atoms): 5 s on 8 vCPUs (AMD EPYC).", "PBEsol single points on r²SCAN's structures, in the DFT code (48 atoms): 238 s on 16 vCPUs (Intel Xeon 6975P-C).", "LDA search for the perfect crystal's volume, in the DFT code (4 atoms): 4 s on 8 vCPUs (AMD EPYC).", "LDA single points on r²SCAN's structures, in the DFT code (48 atoms): 237 s on 16 vCPUs (AMD EPYC 9755)."]}